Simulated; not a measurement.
{"material": "Cmce P(010) on P6₃mc GaN(11-20)", "family": "junctions of semiconductors and insulators", "design": {"substrate": "GaN", "film": "P", "fit": 1}, "method": "One abrupt interface between two stoichiometric slabs in vacuum, at 0 K, with the film strained to the substrate. Indices are on the axes of each space group's standard setting. Each crystal was relaxed beforehand in r²SCAN+rVV10 in VASP. The learned potential PET-MAD ranked its faces and endings, and with D3 chose the arrangement, and but for magnetic metals and some other magnets set the film's thinning and inner displacements and each slab's far face, which DFT holds as they are. r²SCAN+rVV10 in our DFT code (PAW, 480 eV, dipole correction) relaxed up to 6 Å on each side of the interface, and the same atoms of each slab alone, for up to three pairs of endings. The values are those of the pair with the highest work of separation less the cost of its two cuts, which is the potential's less what the bare slabs gain in DFT. Band edges are those of the unstrained bulk crystals in HSE06, plus any spin–orbit shift from r²SCAN in VASP, lined up by the atoms' potentials in each slab's middle, and followed to the interface along any field there.", "check_against_measurements": {"summary": "The valence offsets were compared with published measurements on 103 pairs, whatever face was measured, and the conduction offsets on 40, many of them derived from measured gaps. They were 0.91 and 0.93 eV off (root mean square). Half of the valence offsets were within 0.38 eV, but 19 missed by over 1 eV, and the worst by 3.9 eV. Sorted afterwards, those with a face that is said to be made neutral by a partly filled plane, or with a warning of a field, did no better than predicting no change, and those with a gap of over 6 eV were about 1.2 eV off. The work and the dipole are unchecked. About a fifth of the library was added after this comparison: most of its magnets, ordered alloys and semimetals, every crystal of over 24 atoms, and those with Pr, Nd or a noble gas.", "properties": {"valence offset": {"bar": "missed, with a mean error in a change of 0.92 eV, against a bar of 0.35 and 1.76 for predicting no change", "least_change_taken_as_resolved": "0.95 eV"}, "conduction offset": {"bar": "missed, with a mean error in a change of 0.70 eV, against a bar of 0.35 and 1.42 for predicting no change", "least_change_taken_as_resolved": "0.95 eV"}}}, "known_limit": "Our DFT code often warns that a k-mesh, which is shifted off Γ, lacks the crystal's symmetry. For 107 bulk crystals with that warning, the HSE06 gaps were within 0.1 eV of VASP's. Its effect on the slabs is untested.", "warnings": ["Nothing tests how far the two crystals would react in time, or whether this interface could be grown. Other faces, endings or oxygen contents can give very different values."], "caution": "Some of these results are doubtful; see the notes after them.", "substrate": {"formula": "GaN", "space_group": "P6_3mc", "lattice_lengths_A": [3.182, 3.182, 5.183], "face": "(11-20)", "cells_in_the_ending": 1, "outer_planes_before_relaxing": "Ga₂N₂, Ga₂N₂ at 1.6 Å", "on_the_relaxed_bare_face": "each element's outermost atom lies at a depth of 0.0 Å for N and 0.2 Å for Ga", "hse06_gap_eV": 3.2, "r2scan_rvv10_gap_without_spin_orbit_coupling_eV": 2.32, "spin_orbit_coupling_included": true, "bare_ionisation_energy_eV": 6.62, "bare_electron_affinity_eV": 3.43}, "film": {"formula": "P", "space_group": "Cmce", "lattice_lengths_A": [3.287, 10.659, 4.484], "face": "(010)", "cells_in_the_ending": 1, "outer_planes_before_relaxing": "P₂, P₂ at 2.1 Å", "note": "The lattice lengths are the unstrained crystal's, and the bare levels the strained film's.", "hse06_gap_eV": 0.39, "r2scan_rvv10_gap_without_spin_orbit_coupling_eV": 0.01, "spin_orbit_coupling_included": false, "bare_ionisation_energy_eV": 4.57, "bare_electron_affinity_eV": 4.18}, "fit": "6 cells of P(010) on 3 of GaN(11-20), with [10-1] along [1-100], in 85.7 Å² and 264 atoms; the film is strained by +0.3% and −3.4% in the plane and +0.9% along its normal", "values": {"valence_offset_eV": 2.07, "conduction_offset_eV": -0.74, "work_of_separation_J_per_m2": 0.48, "shortest_distance_across_A": 1.76, "interface_dipole_eV": 0.02, "alignment": "straddling (type I), with the lower conduction edge in P and the higher valence edge in P"}, "standard_errors": {}, "definitions": {"valence_offset_eV": "The film's valence edge less the substrate's.", "conduction_offset_eV": "The film's conduction edge less the substrate's.", "work_of_separation_J_per_m2": "The energy to part the interface into two relaxed slabs, with the film still strained.", "shortest_distance_across_A": "The shortest distance between an atom of the substrate and one of the film.", "interface_dipole_eV": "How far joining raises the film's levels against the substrate's, from where a common vacuum level puts them."}, "search": ["the learned potential PET-MAD, with D3's dispersion, relaxed 32 placings, and has a work of separation of 0.53 J/m² for this one", "GaN ends, before relaxing and in one cell of its face, in Ga₂N₂, Ga₂N₂ at 1.6 Å", "P ends, before relaxing and in one cell of its face, in P₂, P₂ at 2.1 Å"], "other_endings": [], "bonding": "shortest distance across 1.76 Å (P–N, the film's atom first); contacts within 1.17 times their covalent radii and 0.7 Å of both atoms' shortest: P–N 1.2 per nm² at 1.76 Å, P–Ga 2.3 per nm² at 2.49–2.53 Å", "structure": {"cell_A": [[0.0, 5.512, 0.0], [-15.548, 0.0, 0.0], [0.0, 0.0, 57.6]], "symbols": "Ga Ga N N Ga Ga N N Ga Ga N N Ga Ga N N Ga Ga N N Ga Ga N N Ga Ga N N Ga Ga N N Ga Ga N N Ga Ga N N Ga Ga N N Ga Ga N N Ga Ga N N Ga Ga N N Ga Ga N N Ga Ga N N Ga Ga N N Ga Ga N N Ga Ga N N Ga Ga N N Ga Ga N N Ga Ga N N Ga Ga N N Ga Ga N N Ga Ga N N Ga Ga N N Ga Ga N N Ga Ga N N Ga Ga N N Ga Ga N N Ga Ga N N Ga Ga N N Ga Ga N N Ga Ga N N Ga Ga N N Ga Ga N N P P P P P P P P P P P P P P P P P P P P P P P P P P P P P P P P P P P P P P P P P P P P P P P P P P P P P P P P P P P P P P P P P P P P P P P P P P P P P P P P P P P P P P P P P P P P P P P P P P P P P P P P P P P P P P P P P P P P P P P P", "substrate_atoms": 144, "positions_from_the_learned_potential_A": [[-5.31, 0.73, 7.25], [-7.9, 4.78, 7.25], [-7.12, 0.93, 7.02], [-9.71, 4.57, 7.02], [-5.18, 3.65, 8.57], [-7.77, 1.86, 8.57], [-7.13, 3.68, 8.61], [-9.72, 1.84, 8.61], [-5.19, 0.91, 10.22], [-7.78, 4.6, 10.22], [-7.14, 0.93, 10.2], [-9.73, 4.58, 10.2], [-5.18, 3.67, 11.79], [-7.77, 1.84, 11.79], [-7.14, 3.67, 11.79], [-9.73, 1.84, 11.79], [-5.18, 0.92, 13.38], [-7.77, 4.59, 13.38], [-7.14, 0.92, 13.38], [-9.73, 4.59, 13.38], [-5.18, 3.67, 14.97], [-7.77, 1.84, 14.97], [-7.14, 3.67, 14.97], [-9.73, 1.84, 14.97], [-5.18, 0.92, 16.56], [-7.77, 4.59, 16.56], [-7.14, 0.92, 16.56], [-9.73, 4.59, 16.56], [-5.18, 3.67, 18.16], [-7.77, 1.84, 18.16], [-7.14, 3.67, 18.16], [-9.73, 1.84, 18.16], [-5.18, 0.91, 19.73], [-7.78, 4.6, 19.73], [-7.14, 0.92, 19.73], [-9.73, 4.6, 19.74], [-5.18, 3.67, 21.32], [-7.77, 1.86, 21.3], [-7.14, 3.69, 21.3], [-9.73, 1.85, 21.32], [-5.18, 0.91, 22.92], [-7.74, 4.63, 22.9], [-7.13, 0.94, 22.9], [-9.72, 4.64, 22.91], [-5.27, 3.54, 24.39], [-7.81, 2.01, 24.34], [-7.12, 3.72, 24.42], [-9.68, 1.87, 24.45], [-0.13, 0.73, 7.25], [-2.72, 4.78, 7.25], [-1.93, 0.93, 7.02], [-4.52, 4.57, 7.02], [-0.0, 3.65, 8.57], [-2.59, 1.86, 8.57], [-1.95, 3.68, 8.61], [-4.54, 1.84, 8.61], [-0.01, 0.91, 10.22], [-2.6, 4.6, 10.22], [-1.96, 0.93, 10.2], [-4.55, 4.58, 10.2], [-0.0, 3.67, 11.79], [-2.59, 1.84, 11.79], [-1.95, 3.67, 11.79], [-4.54, 1.84, 11.79], [-0.0, 0.92, 13.38], [-2.59, 4.59, 13.38], [-1.95, 0.92, 13.38], [-4.54, 4.59, 13.38], [-0.0, 3.67, 14.97], [-2.59, 1.84, 14.97], [-1.95, 3.67, 14.97], [-4.54, 1.84, 14.97], [-0.0, 0.92, 16.56], [-2.59, 4.59, 16.56], [-1.95, 0.92, 16.56], [-4.54, 4.59, 16.56], [-0.0, 3.67, 18.16], [-2.59, 1.84, 18.16], [-1.95, 3.67, 18.16], [-4.54, 1.84, 18.16], [-0.0, 0.91, 19.73], [-2.59, 4.59, 19.74], [-1.95, 0.91, 19.74], [-4.54, 4.6, 19.74], [-0.01, 3.66, 21.32], [-2.6, 1.84, 21.32], [-1.95, 3.67, 21.32], [-4.55, 1.83, 21.3], [-0.02, 0.91, 22.92], [-2.61, 4.59, 22.93], [-1.95, 0.89, 22.92], [-4.55, 4.6, 22.92], [-0.12, 3.55, 24.37], [-2.7, 1.93, 24.37], [-1.95, 3.65, 24.44], [-4.53, 1.83, 24.41], [-10.49, 0.73, 7.25], [-13.08, 4.78, 7.25], [-12.3, 0.93, 7.02], [-14.89, 4.57, 7.02], [-10.37, 3.65, 8.57], [-12.96, 1.86, 8.57], [-12.32, 3.68, 8.61], [-14.91, 1.84, 8.61], [-10.37, 0.91, 10.22], [-12.96, 4.6, 10.22], [-12.33, 0.93, 10.2], [-14.92, 4.58, 10.2], [-10.37, 3.67, 11.79], [-12.96, 1.84, 11.79], [-12.32, 3.67, 11.79], [-14.91, 1.84, 11.79], [-10.37, 0.92, 13.38], [-12.96, 4.59, 13.38], [-12.32, 0.92, 13.38], [-14.91, 4.59, 13.38], [-10.37, 3.67, 14.97], [-12.96, 1.84, 14.97], [-12.32, 3.67, 14.97], [-14.91, 1.84, 14.97], [-10.37, 0.92, 16.56], [-12.96, 4.59, 16.56], [-12.32, 0.92, 16.56], [-14.91, 4.59, 16.56], [-10.37, 3.67, 18.16], [-12.96, 1.84, 18.16], [-12.32, 3.67, 18.16], [-14.91, 1.84, 18.16], [-10.37, 0.92, 19.74], [-12.95, 4.59, 19.75], [-12.32, 0.92, 19.76], [-14.9, 4.59, 19.75], [-10.36, 3.68, 21.32], [-12.97, 1.83, 21.34], [-12.32, 3.67, 21.39], [-14.91, 1.83, 21.32], [-10.34, 0.94, 22.93], [-12.97, 4.6, 22.95], [-12.29, 0.9, 22.96], [-14.89, 4.6, 22.95], [-10.27, 3.63, 24.4], [-13.03, 1.8, 24.48], [-12.26, 3.66, 24.61], [-14.88, 1.86, 24.4], [-2.83, 1.16, 50.58], [-2.38, 4.55, 50.57], [-2.39, 1.79, 48.47], [-0.23, 2.08, 48.47], [-1.54, 0.22, 45.23], [-3.69, 5.44, 45.22], [-1.1, 0.84, 43.11], [-1.54, 2.98, 43.1], [-2.84, 1.14, 39.85], [-2.4, 4.52, 39.84], [-2.4, 1.76, 37.73], [-0.25, 2.06, 37.72], [-1.54, 0.22, 34.47], [-3.69, 5.44, 34.46], [-1.1, 0.84, 32.35], [-1.54, 2.98, 32.34], [-2.67, 1.45, 29.11], [-2.17, 4.84, 29.17], [-2.2, 2.13, 27.02], [-0.03, 2.4, 27.06], [-5.42, 3.0, 50.58], [-4.97, 0.87, 50.57], [-4.98, 3.63, 48.47], [-2.83, 3.92, 48.47], [-4.13, 2.06, 45.23], [-6.28, 1.76, 45.22], [-3.7, 2.68, 43.11], [-4.13, 4.81, 43.1], [-5.43, 2.98, 39.85], [-4.99, 0.84, 39.84], [-4.99, 3.6, 37.73], [-2.84, 3.89, 37.72], [-4.13, 2.06, 34.47], [-6.28, 1.76, 34.46], [-3.7, 2.68, 32.35], [-4.13, 4.81, 32.34], [-5.34, 3.2, 29.08], [-4.83, 1.09, 29.2], [-4.76, 3.96, 27.0], [-2.6, 4.3, 27.05], [-10.6, 1.16, 50.58], [-10.16, 4.55, 50.57], [-10.16, 1.79, 48.47], [-8.01, 2.08, 48.47], [-9.31, 0.22, 45.23], [-11.47, 5.44, 45.22], [-8.88, 0.84, 43.11], [-9.32, 2.98, 43.1], [-10.61, 1.14, 39.85], [-10.17, 4.52, 39.84], [-10.17, 1.76, 37.73], [-8.02, 2.06, 37.72], [-9.31, 0.22, 34.47], [-11.47, 5.44, 34.46], [-8.88, 0.84, 32.35], [-9.32, 2.98, 32.34], [-10.56, 1.24, 29.21], [-10.17, 4.61, 29.04], [-10.18, 1.74, 27.08], [-8.01, 2.01, 27.04], [-8.01, 4.83, 50.58], [-7.57, 2.71, 50.57], [-7.57, 5.46, 48.47], [-5.42, 0.24, 48.47], [-6.72, 3.89, 45.23], [-8.88, 3.6, 45.22], [-6.29, 4.52, 43.11], [-6.72, 1.14, 43.1], [-8.02, 4.81, 39.85], [-7.58, 2.68, 39.84], [-7.58, 5.44, 37.73], [-5.43, 0.22, 37.72], [-6.72, 3.89, 34.47], [-8.88, 3.6, 34.46], [-6.29, 4.52, 32.35], [-6.72, 1.14, 32.34], [-8.01, 4.85, 29.23], [-7.48, 2.74, 29.12], [-7.47, 5.43, 27.16], [-5.36, 0.51, 27.11], [-13.19, 3.0, 50.58], [-12.75, 0.87, 50.57], [-12.75, 3.63, 48.47], [-10.6, 3.92, 48.47], [-11.91, 2.06, 45.23], [-14.06, 1.76, 45.22], [-11.47, 2.68, 43.11], [-11.91, 4.81, 43.1], [-13.2, 2.98, 39.85], [-12.76, 0.84, 39.84], [-12.77, 3.6, 37.73], [-10.61, 3.89, 37.72], [-11.91, 2.06, 34.47], [-14.06, 1.76, 34.46], [-11.47, 2.68, 32.35], [-11.91, 4.81, 32.34], [-13.04, 3.15, 29.2], [-12.71, 1.06, 29.0], [-12.58, 3.92, 26.33], [-10.44, 3.96, 26.87], [-0.23, 4.83, 50.58], [-15.34, 2.71, 50.57], [-15.34, 5.46, 48.47], [-13.19, 0.24, 48.47], [-14.5, 3.89, 45.23], [-1.1, 3.6, 45.22], [-14.06, 4.52, 43.11], [-14.5, 1.14, 43.1], [-0.24, 4.81, 39.85], [-15.35, 2.68, 39.84], [-15.36, 5.44, 37.73], [-13.2, 0.22, 37.72], [-14.5, 3.89, 34.47], [-1.1, 3.6, 34.46], [-14.06, 4.52, 32.35], [-14.5, 1.14, 32.34], [-15.54, 5.13, 29.01], [-15.18, 2.97, 29.18], [-15.21, 0.23, 26.81], [-13.02, 0.56, 26.7]], "relaxed_positions_A": [[-5.31, 0.73, 7.25], [-7.9, 4.78, 7.25], [-7.12, 0.93, 7.02], [-9.71, 4.57, 7.02], [-5.18, 3.65, 8.57], [-7.77, 1.86, 8.57], [-7.13, 3.68, 8.61], [-9.72, 1.84, 8.61], [-5.19, 0.91, 10.22], [-7.78, 4.6, 10.22], [-7.14, 0.93, 10.2], [-9.73, 4.58, 10.2], [-5.18, 3.67, 11.79], [-7.77, 1.84, 11.79], [-7.14, 3.67, 11.79], [-9.73, 1.84, 11.79], [-5.18, 0.92, 13.38], [-7.77, 4.59, 13.38], [-7.14, 0.92, 13.38], [-9.73, 4.59, 13.38], [-5.18, 3.67, 14.97], [-7.77, 1.84, 14.97], [-7.14, 3.67, 14.97], [-9.73, 1.84, 14.97], [-5.18, 0.92, 16.56], [-7.77, 4.59, 16.56], [-7.14, 0.92, 16.56], [-9.73, 4.59, 16.56], [-5.18, 3.67, 18.16], [-7.77, 1.84, 18.16], [-7.14, 3.67, 18.16], [-9.73, 1.84, 18.16], [-5.18, 0.91, 19.74], [-7.78, 4.6, 19.73], [-7.14, 0.92, 19.73], [-9.73, 4.6, 19.75], [-5.18, 3.66, 21.32], [-7.77, 1.85, 21.3], [-7.14, 3.68, 21.3], [-9.73, 1.84, 21.32], [-5.17, 0.9, 22.93], [-7.75, 4.62, 22.91], [-7.12, 0.92, 22.9], [-9.72, 4.61, 22.92], [-5.27, 3.53, 24.39], [-7.83, 2.0, 24.32], [-7.11, 3.7, 24.42], [-9.68, 1.84, 24.45], [-0.13, 0.73, 7.25], [-2.72, 4.78, 7.25], [-1.93, 0.93, 7.02], [-4.52, 4.57, 7.02], [-0.0, 3.65, 8.57], [-2.59, 1.86, 8.57], [-1.95, 3.68, 8.61], [-4.54, 1.84, 8.61], [-0.01, 0.91, 10.22], [-2.6, 4.6, 10.22], [-1.96, 0.93, 10.2], [-4.55, 4.58, 10.2], [-0.0, 3.67, 11.79], [-2.59, 1.84, 11.79], [-1.95, 3.67, 11.79], [-4.54, 1.84, 11.79], [-0.0, 0.92, 13.38], [-2.59, 4.59, 13.38], [-1.95, 0.92, 13.38], [-4.54, 4.59, 13.38], [-0.0, 3.67, 14.97], [-2.59, 1.84, 14.97], [-1.95, 3.67, 14.97], [-4.54, 1.84, 14.97], [-0.0, 0.92, 16.56], [-2.59, 4.59, 16.56], [-1.95, 0.92, 16.56], [-4.54, 4.59, 16.56], [-0.0, 3.67, 18.16], [-2.59, 1.84, 18.16], [-1.95, 3.67, 18.16], [-4.54, 1.84, 18.16], [-0.0, 0.92, 19.73], [-2.59, 4.59, 19.74], [-1.95, 0.92, 19.74], [-4.54, 4.59, 19.74], [-0.01, 3.67, 21.32], [-2.6, 1.84, 21.32], [-1.95, 3.68, 21.32], [-4.55, 1.83, 21.3], [-0.02, 0.92, 22.92], [-2.61, 4.6, 22.93], [-1.95, 0.91, 22.93], [-4.55, 4.59, 22.93], [-0.12, 3.55, 24.33], [-2.69, 1.95, 24.39], [-1.94, 3.67, 24.43], [-4.53, 1.83, 24.42], [-10.49, 0.73, 7.25], [-13.08, 4.78, 7.25], [-12.3, 0.93, 7.02], [-14.89, 4.57, 7.02], [-10.37, 3.65, 8.57], [-12.96, 1.86, 8.57], [-12.32, 3.68, 8.61], [-14.91, 1.84, 8.61], [-10.37, 0.91, 10.22], [-12.96, 4.6, 10.22], [-12.33, 0.93, 10.2], [-14.92, 4.58, 10.2], [-10.37, 3.67, 11.79], [-12.96, 1.84, 11.79], [-12.32, 3.67, 11.79], [-14.91, 1.84, 11.79], [-10.37, 0.92, 13.38], [-12.96, 4.59, 13.38], [-12.32, 0.92, 13.38], [-14.91, 4.59, 13.38], [-10.37, 3.67, 14.97], [-12.96, 1.84, 14.97], [-12.32, 3.67, 14.97], [-14.91, 1.84, 14.97], [-10.37, 0.92, 16.56], [-12.96, 4.59, 16.56], [-12.32, 0.92, 16.56], [-14.91, 4.59, 16.56], [-10.37, 3.67, 18.16], [-12.96, 1.84, 18.16], [-12.32, 3.67, 18.16], [-14.91, 1.84, 18.16], [-10.37, 0.92, 19.74], [-12.95, 4.59, 19.76], [-12.32, 0.91, 19.76], [-14.9, 4.59, 19.75], [-10.36, 3.67, 21.33], [-12.97, 1.82, 21.35], [-12.32, 3.66, 21.38], [-14.91, 1.83, 21.31], [-10.35, 0.92, 22.93], [-12.96, 4.59, 22.96], [-12.29, 0.89, 22.95], [-14.89, 4.61, 22.93], [-10.28, 3.61, 24.42], [-13.04, 1.77, 24.49], [-12.27, 3.64, 24.62], [-14.88, 1.88, 24.39], [-2.73, 1.31, 50.67], [-2.28, 4.7, 50.67], [-2.29, 1.94, 48.57], [-0.13, 2.23, 48.56], [-1.44, 0.37, 45.33], [-3.59, 5.59, 45.32], [-1.0, 0.99, 43.2], [-1.44, 3.12, 43.19], [-2.73, 1.29, 39.95], [-2.3, 4.67, 39.94], [-2.3, 1.91, 37.82], [-0.15, 2.21, 37.81], [-1.44, 0.37, 34.57], [-3.59, 5.59, 34.56], [-1.0, 0.99, 32.44], [-1.44, 3.12, 32.43], [-2.7, 1.44, 29.17], [-2.15, 4.85, 29.21], [-2.2, 2.12, 27.06], [-0.05, 2.43, 27.15], [-5.32, 3.15, 50.67], [-4.87, 1.02, 50.67], [-4.88, 3.78, 48.57], [-2.73, 4.07, 48.56], [-4.03, 2.21, 45.33], [-6.18, 1.91, 45.32], [-3.59, 2.83, 43.2], [-4.03, 4.96, 43.19], [-5.33, 3.13, 39.95], [-4.89, 0.99, 39.94], [-4.89, 3.75, 37.82], [-2.74, 4.04, 37.81], [-4.03, 2.21, 34.57], [-6.18, 1.91, 34.56], [-3.59, 2.83, 32.44], [-4.03, 4.96, 32.43], [-5.35, 3.19, 29.19], [-4.85, 1.07, 29.25], [-4.8, 3.91, 27.09], [-2.65, 4.27, 27.09], [-10.5, 1.31, 50.67], [-10.06, 4.7, 50.67], [-10.06, 1.94, 48.57], [-7.91, 2.23, 48.56], [-9.21, 0.37, 45.33], [-11.37, 5.59, 45.32], [-8.78, 0.99, 43.2], [-9.21, 3.12, 43.19], [-10.51, 1.29, 39.95], [-10.07, 4.67, 39.94], [-10.07, 1.91, 37.82], [-7.92, 2.21, 37.81], [-9.21, 0.37, 34.57], [-11.37, 5.59, 34.56], [-8.78, 0.99, 32.44], [-9.21, 3.12, 32.43], [-10.56, 1.27, 29.29], [-10.18, 4.63, 29.09], [-10.17, 1.77, 27.15], [-7.99, 2.08, 27.14], [-7.91, 4.98, 50.67], [-7.47, 2.86, 50.67], [-7.47, 5.61, 48.57], [-5.32, 0.39, 48.56], [-6.62, 4.04, 45.33], [-8.78, 3.75, 45.32], [-6.19, 4.67, 43.2], [-6.62, 1.29, 43.19], [-7.92, 4.96, 39.95], [-7.48, 2.83, 39.94], [-7.48, 5.59, 37.82], [-5.33, 0.37, 37.81], [-6.62, 4.04, 34.57], [-8.78, 3.75, 34.56], [-6.19, 4.67, 32.44], [-6.62, 1.29, 32.43], [-8.01, 4.89, 29.24], [-7.5, 2.78, 29.23], [-7.49, 5.49, 27.16], [-5.35, 0.49, 27.15], [-13.09, 3.15, 50.67], [-12.65, 1.02, 50.67], [-12.65, 3.78, 48.57], [-10.5, 4.07, 48.56], [-11.8, 2.21, 45.33], [-13.96, 1.91, 45.32], [-11.37, 2.83, 43.2], [-11.81, 4.96, 43.19], [-13.1, 3.13, 39.95], [-12.66, 0.99, 39.94], [-12.66, 3.75, 37.82], [-10.51, 4.04, 37.81], [-11.8, 2.21, 34.57], [-13.96, 1.91, 34.56], [-11.37, 2.83, 32.44], [-11.81, 4.96, 32.43], [-13.03, 3.22, 29.3], [-12.72, 1.15, 29.14], [-12.61, 3.97, 26.31], [-10.48, 3.97, 26.92], [-0.13, 4.98, 50.67], [-15.24, 2.86, 50.67], [-15.24, 5.61, 48.57], [-13.09, 0.39, 48.56], [-14.4, 4.04, 45.33], [-1.0, 3.75, 45.32], [-13.96, 4.67, 43.2], [-14.4, 1.29, 43.19], [-0.14, 4.96, 39.95], [-15.25, 2.83, 39.94], [-15.26, 5.59, 37.82], [-13.1, 0.37, 37.81], [-14.4, 4.04, 34.57], [-1.0, 3.75, 34.56], [-13.96, 4.67, 32.44], [-14.4, 1.29, 32.43], [-15.53, 5.15, 29.07], [-15.2, 3.0, 29.29], [-15.15, 0.28, 26.87], [-12.95, 0.61, 26.7]], "largest_force_eV_per_A": 0.04}, "notes_on_the_results": {"warnings": ["r²SCAN all but closes P's gap, so its edges are less sure."]}, "run_times": ["structure search with the learned potential PET-MAD and D3 (264 atoms): 403 s on 16 vCPUs (Intel Xeon).", "r²SCAN+rVV10 potentials and edges of a bulk crystal in our DFT code, 2 runs (4 atoms): 6 s each on 16 vCPUs (AMD EPYC, Intel Xeon).", "HSE06 band edges of a bulk crystal in our DFT code, 2 runs (4 atoms): 7 to 9 s each on 16 vCPUs (AMD EPYC, Intel Xeon).", "r²SCAN+rVV10 relaxation of a slab in our DFT code, 3 runs (120 to 264 atoms): 180 to 1,506 s each on 16 vCPUs (AMD EPYC).", "r²SCAN+rVV10 single point of a slab in our DFT code, 3 runs (120 to 264 atoms): 69 to 454 s each on 16 vCPUs (AMD EPYC, Intel Xeon)."]}